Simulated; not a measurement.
{"formula": "CsLa3CCl6", "space_group": "C2/m", "property": "orbital make-up of the electronic states", "method": {"name": "r²SCAN+rVV10, with Löwdin's projections of the states", "program": "our DFT code", "known_error": "In our tests on 61 crystals, our DFT code and VASP agreed within 0.05 eV on a centre and 1 point on a share nine times in ten, but another choice of orbitals often changes a share by 10 to 60% of itself, and typically moves a centre by 0.1 eV, or by 0.3 for an early metal's d and 0.7 for a metal's p."}, "notes": ["Our DFT code projects the states on free atoms' orbitals, made orthogonal by Löwdin's method, and our own script averages over energy, so counts and shares are approximate.", "A shell's centre is the mean energy of the middle 80% of its filled states, over all its element's atoms, and its marks are the means around their 10% and 90% points. Its count includes its share of the bonds, so a formally empty shell has one too.", "Energies are from the valence-band top, and states are counted down to −12 eV, or −17 for Cs 5p, La 5d, C 2p and Cl 3p. A shell may have gaps between its marks, so its centre is a mean and needn't be a level. Weight in a distant band can pull a mark far out, and the centre too.", "The shares of the highest filled and the lowest empty state are means over any states that are degenerate with them. Those within 0.3 eV can differ, since a flatter band nearby can outweigh that state.", "The rest of the states lies in shells that aren't named, such as most elements' outer s, or in no orbital, as between the atoms. Most metals' empty p shells aren't projected on, so their neighbours' counts and shares take in part of that weight.", "The empty d shell of Cs isn't projected on, so the other atoms' shares take in part of that weight.", "The d shell of La is wide enough to take in part of the neighbours' states, so its weight in the filled states can be too high.", "The f shell of La is empty in the free atom, so its count is mixed in from other states, and its weight in the filled states depends much on the projection.", "r²SCAN puts the empty f levels of La too low, so their share of the lowest empty states can be too high.", "These states are calculated without spin–orbit coupling, which would split Cs 5p."], "caution": "The crystal's structure or ground state is in some doubt; see the notes after the results.", "values": {"filled_shells": {"Cs 5p": {"electrons_per_atom": 6.0, "centre_eV": -10.59, "lower_mark_eV": -10.6, "upper_mark_eV": -10.6}, "La 5d": {"electrons_per_atom": 1.7, "centre_eV": -4.17, "lower_mark_eV": -7.1, "upper_mark_eV": -0.6}, "La 4f": {"electrons_per_atom": 0.2, "centre_eV": -3.93, "lower_mark_eV": -6.5, "upper_mark_eV": -1.2}, "C 2p": {"electrons_per_atom": 3.0, "centre_eV": -3.93, "lower_mark_eV": null, "upper_mark_eV": -1.6}, "Cl 3p": {"electrons_per_atom": 5.4, "centre_eV": -5.84, "lower_mark_eV": -6.7, "upper_mark_eV": -5.0}}, "shares_within_0.3_eV_of_the_valence_band_top_percent": {"La 5d": 86, "La 4f": 8, "Cl 3p": 2, "the rest": 4}, "shares_within_0.3_eV_of_the_conduction_band_bottom_percent": {"La 5d": 58, "La 4f": 28, "Cl 3p": 7, "C 2p": 1, "the rest": 6}, "shares_of_the_highest_filled_state_percent": {"La 5d": 82, "La 4f": 12, "Cl 3p": 2, "the rest": 4}, "shares_of_the_lowest_empty_state_percent": {"La 5d": 59, "La 4f": 29, "Cl 3p": 3, "C 2p": 2, "the rest": 7}}, "structure": {"cell": {"a": 8.663, "b": 17.023, "c": 8.808, "beta": 91.96}, "sites": [["Cs", "4g", 0, 0.1588, 0], ["La", "4h", 0, 0.3203, 0.5], ["La", "4i", 0.2236, 0, 0.5808], ["La", "4i", 0.4123, 0, 0.2236], ["C", "4h", 0, 0.4581, 0.5], ["Cl", "4i", 0.0888, 0, 0.277], ["Cl", "4i", 0.2837, 0, 0.9028], ["Cl", "8j", 0.1112, 0.3331, 0.8164], ["Cl", "8j", 0.184, 0.1677, 0.6054]], "relaxed_in": "r²SCAN+rVV10", "starting_structure": "a guess, made by putting other elements into another crystal's structure, and relaxing or resizing it with learned potentials"}, "ground_state": {"method": "r²SCAN+rVV10", "program": "our DFT code", "energy_above_hull_meV_per_atom": 0, "magnetic_order": "none"}, "notes_on_the_results": {"notes": ["Part of C 2p lies far down, among the s bands, which pull its lower mark down to −8.4 eV, so that isn't given as a value.", "The highest energy at which Cs 5p holds most of the states is −10.50 eV, and the next band begins 2.90 eV above that.", "The remaining notes are on the crystal's structure and ground state.", "The crystal's relaxation began in space group P-1 with 22 atoms in the primitive cell, and ended within 0.03 Å of the higher symmetry of space group C2/m.", "In r²SCAN+rVV10, a gap as narrow as this crystal's is often half the real one, or less."]}, "run_times": {"this_property": ["Our DFT code, r²SCAN+rVV10 single point with density of states (22 atoms, 4×4×4 k-mesh, 7×7×7 k-mesh for the density of states): 3.9 min on 16 vCPUs (Intel Xeon)."]}}